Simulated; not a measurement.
{"property": "nucleation of a metal on a surface: a small cluster, flat against heaped", "metal": "Mo", "atoms": 2, "substrate": "α-cristobalite SiO₂(101) with 4.9 Si–CH₃ per nm²", "series": ["Mo clusters on α-cristobalite SiO₂(101) with 4.9 Si–CH₃ per nm², by the number of atoms", "Clusters of 2 atoms on α-cristobalite SiO₂(101) with 4.9 Si–CH₃ per nm², by the metal", "Clusters of 2 Mo atoms, by the substrate"], "slab": "The slab was cut from the bulk crystal, with two sheets of tetrahedra. Its lowest layers are held at the bulk's places, and their cut bonds are capped with H. Its top was annealed with the learned potential PET-MAD-S 1.6, and r²SCAN+rVV10 then chose among several forms. Its cell has 128 atoms.", "method": "Plane-wave PAW DFT, with a dipole correction, a 2×2 k-mesh and 0.03 eV of Gaussian smearing, from which the energies are extrapolated to none. r²SCAN+rVV10 (cutoff 570 eV) chose the structures. PBEsol (510 eV) and rev-vdW-DF2 (510 eV) relaxed those again wherever they give a value, with no wider search. All are on r²SCAN+rVV10's lattice. HSE06+D3(BJ) (510 eV) gives single points on r²SCAN+rVV10's structures. In the DFT code each final energy had a search for lower electronic states with collinear spins, which doesn't try every magnetic order. There is no spin–orbit, zero-point or thermal term, and no vibrations were calculated. The free atom is in each method's lowest state, which needn't be the real atom's.", "search": "The learned potentials PET-MAD-S v1.6.0 and PET-OMat-S v1.0.0 (with D3) and a third one relaxed 350 random, grown and altered starts, and any that split or came within 4.3 Å of its periodic image was dropped. r²SCAN+rVV10 at 450 eV on a 1×1 k-mesh shifted off Γ began to relax 18 of their low structures, and went on with 9, of which 5 had the full settings. A potential also chose some of the relaxations' steps, but every structure here ends on DFT's own forces (at most 0.06 eV/Å, or 0.08 in the other relaxed methods).", "definitions": "A cluster is heaped if an atom sits on top of others, or stands over 1.2 Å above one and clearly further from the slab, so an upright one counts. Any other is called flat, and can be tilted, puckered or even three-dimensional. Either may be a saddle. One under which a bond of the slab has parted counts apart, as reacted. Reactions, alloying and defects weren't searched for. But for their difference, the energies are of the lower of flat and heaped, and a positive binding is a gain.", "known_errors": "This method missed our own marks against measurements. In r²SCAN+rVV10, dimers' binding on metals had a median error of 47% (0.09 eV; always guessing the measured median gives 34%), too strong in 6 of 14, with the right sign in 10 of 11 changes over 0.1 eV. Lone atoms' binding, nearly all on metals, had a median error of 26% (0.53 eV; always guessing the measured median gives 15%), too strong in 21 of 26, with the right sign in 48 of 62 changes over 0.1 eV. Whether the flat cluster of six is the lower gave the observed wetting in 50 of 59 pairs, and wrongly said 'wets' in 9 and 'does not wet' in 0, while guessing that metals alone are wetted gets 50. No nitride, silica or passivated face was among these. A search of twice the effort from another seed, on 25 random pairs of this sort, ended over 0.1 eV lower for 8 of 129 structures and as much higher for 1 (by at most 1.2 eV, or 11% of that one's binding against free atoms). It found 6 forms that the first hadn't, and missed 3. With a denser mesh (and a metal one layer thicker) or a wider sheet, the binding per atom of 12 clusters of four against free atoms moved by at most 0.09 eV (2%). Heaped less flat moved by at most 0.11 eV (10% of its mean size), but for one case whose new search missed the lowest heap, by 2.0 eV.", "doubts": ["Some of these results are doubtful; see the notes after them."], "note": "Its flat form's atoms differ in height by 0.8 Å, so that form isn't a level layer.", "energies_eV": {"heaped less flat, for the whole cluster (positive if flat is lower)": {"r²SCAN+rVV10": -0.17, "PBEsol": -0.16, "rev-vdW-DF2": -0.13, "HSE06+D3(BJ)": -0.16}, "binding per atom, against lone adatoms": {"r²SCAN+rVV10": 1.29, "PBEsol": 2.34, "rev-vdW-DF2": 2.18, "HSE06+D3(BJ)": 1.16}, "binding of the last atom, against a lone adatom": {"r²SCAN+rVV10": 2.59, "PBEsol": 4.69, "rev-vdW-DF2": 4.37, "HSE06+D3(BJ)": 2.31}, "energy per atom over the bulk metal": {"r²SCAN+rVV10": 4.45, "PBEsol": 4.65, "rev-vdW-DF2": 4.35}, "binding per atom, against free atoms": {"r²SCAN+rVV10": 1.54, "PBEsol": 2.47, "rev-vdW-DF2": 2.41, "HSE06+D3(BJ)": 1.53}}, "agreement_on_the_sign": {"heaped less flat, for the whole cluster (positive if flat is lower)": "all 4 methods agree", "binding per atom, against lone adatoms": "all 4 methods agree"}, "reacted_over_the_lowest_intact_in_r²SCAN+rVV10_eV": -0.14, "structures_in_r²SCAN+rVV10": {"surface_cell_ang": [[12.86, 0.0], [-2.05, 12.69]], "flat": {"shape": "a line", "raised_atoms": 0, "distances_between_neighbours_ang": [2.01], "each_atom's_nearest_in_the_slab_ang": ["H 2.95, H 3.11", "H 2.68, H 2.76, H 2.98"], "heights_over_the_clean_slab's_highest_atom_but_H_ang": [2.43, 1.63], "largest_move_of_a_slab_atom_but_H_ang": 0.05, "bader_charge_e": 0.1, "atoms'_Hirshfeld_moments_muB": [2.6, -2.5], "moment_of_the_cell_muB": 0.0, "highest_filled_and_lowest_empty_level_on_the_mesh_from_the_vacuum_eV": [-4.42, -1.93], "binding_within_the_cluster_lifted_off_and_frozen_eV": 2.59, "binding_of_that_frozen_cluster_to_the_slab_eV": 0.32, "distance_to_its_periodic_image_ang": 11.5, "atoms_from_its_middle_ang": ["Mo -0.47 -0.79 0.40", "Mo 0.47 0.79 -0.40"], "nearest_slab_atoms_ang": ["H 2.06 1.20 -2.52", "H 2.45 -0.43 -1.88", "H -2.75 -1.47 -1.35", "H -1.30 2.69 -1.85", "H -1.61 -2.77 -1.71", "C 2.79 0.38 -2.54", "H 2.04 3.37 -1.89"]}, "heaped": {"shape": "a line", "raised_atoms": 1, "distances_between_neighbours_ang": [2.01], "each_atom's_nearest_in_the_slab_ang": ["O 2.58, H 2.86, H 2.95", "H 2.95"], "heights_over_the_clean_slab's_highest_atom_but_H_ang": [0.71, 2.21], "largest_move_of_a_slab_atom_but_H_ang": 0.2, "bader_charge_e": 0.11, "atoms'_Hirshfeld_moments_muB": [-2.4, 2.6], "moment_of_the_cell_muB": 0.0, "highest_filled_and_lowest_empty_level_on_the_mesh_from_the_vacuum_eV": [-4.06, -1.9], "binding_within_the_cluster_lifted_off_and_frozen_eV": 2.59, "binding_of_that_frozen_cluster_to_the_slab_eV": 0.49, "distance_to_its_periodic_image_ang": 11.7, "atoms_from_its_middle_ang": ["Mo 0.34 -0.58 -0.75", "Mo -0.34 0.58 0.75"], "nearest_slab_atoms_ang": ["O -0.62 -0.76 -3.14", "H 2.53 0.97 -1.76", "H -0.77 2.68 -1.27", "H 3.25 -0.56 -1.25", "H -1.32 -3.03 -1.21", "H -2.51 -1.80 -0.81", "C -2.22 -2.52 -1.57", "C 3.35 0.28 -1.95"]}, "reacted": {"shape": "a line", "distances_between_neighbours_ang": [2.1], "each_atom's_nearest_in_the_slab_ang": ["H 1.94, C 2.22, O 2.26", "H 1.75, O 2.38"], "heights_over_the_clean_slab's_highest_atom_but_H_ang": [-0.29, 0.43], "slab_bonds_parted": {"C–H": 1}, "largest_move_of_a_slab_atom_but_H_ang": 0.19, "bader_charge_e": 1.2, "atoms'_Hirshfeld_moments_muB": [-0.2, 2.0], "moment_of_the_cell_muB": 2.0, "highest_filled_and_lowest_empty_level_on_the_mesh_from_the_vacuum_eV": [-3.54, -2.16], "distance_to_its_periodic_image_ang": 11.7, "atoms_from_its_middle_ang": ["Mo 0.62 0.76 -0.36", "Mo -0.62 -0.76 0.36"], "nearest_slab_atoms_ang": ["H -0.31 -0.41 2.05", "H -0.42 2.25 0.33", "C 2.53 -0.37 -0.59", "O -0.14 0.81 -2.49", "O -1.26 -1.52 -1.80", "H 1.78 2.88 0.28", "C -1.05 2.71 -0.54", "H 3.34 0.34 -0.37", "H 2.57 -1.16 0.16", "Si -1.09 2.16 -2.31", "H -3.09 -2.39 0.60", "Si -0.26 -0.79 -2.89", "H -1.89 -3.63 0.22", "H -2.06 2.63 -0.13", "C -2.81 -3.16 -0.13", "H -0.76 3.76 -0.49", "Si 2.67 -1.02 -2.26", "C 2.70 3.41 0.00"]}}, "states_in_HSE06+D3(BJ)": {"flat": {"moment_of_the_cell_muB": 0.0, "highest_filled_and_lowest_empty_level_on_the_mesh_from_the_vacuum_eV": [-4.46, -1.9]}, "heaped": {"moment_of_the_cell_muB": 0.0, "highest_filled_and_lowest_empty_level_on_the_mesh_from_the_vacuum_eV": [-4.14, -1.8]}, "clean slab": {"band_edges_from_the_vacuum_on_a_2x2_mesh_through_Gamma_eV": [-8.12, -0.72]}, "D3's_part_of_heaped_less_flat_which_can_jump_with_coordination_eV": -0.14}, "lone_adatom": {"binding_against_the_free_atom_eV": {"r²SCAN+rVV10": 0.24, "PBEsol": 0.12, "rev-vdW-DF2": 0.23, "HSE06+D3(BJ)": 0.38}, "in_r²SCAN+rVV10": {"each_atom's_nearest_in_the_slab_ang": ["H 2.89, H 2.95, O 3.03, H 3.07, H 3.27"], "heights_over_the_clean_slab's_highest_atom_but_H_ang": [1.1], "largest_move_of_a_slab_atom_but_H_ang": 0.1, "bader_charge_e": 0.09, "atoms'_Hirshfeld_moments_muB": [5.6], "moment_of_the_cell_muB": 6.0, "highest_filled_and_lowest_empty_level_on_the_mesh_from_the_vacuum_eV": [-4.26, -1.3]}}, "free_atom's_unpaired_electrons": {"r²SCAN+rVV10": 6.0, "PBEsol": 6.0, "rev-vdW-DF2": 6.0, "HSE06+D3(BJ)": 6.0}, "bulk_metal_cohesive_energy_eV": {"r²SCAN+rVV10": 5.99, "PBEsol": 7.12, "rev-vdW-DF2": 6.76}, "clean_slab_in_r²SCAN+rVV10": {"band_edges_from_the_vacuum_on_a_2x2_mesh_through_Gamma_eV": [-7.33, -0.64]}, "notes_on_the_results": {"doubts": ["With 1 and 2 Mo a reacted structure lies lower in r²SCAN+rVV10, so the intact ones that the energies use are only metastable."]}, "run_times": ["relaxations with a learned potential, and not DFT, 6 runs (129 to 130 atoms): 1 to 11 s each on one shared H100.", "search for a cluster's structures on the learned potential PET-MAD-S v1.6.0, 2 runs (129 to 130 atoms): 617 to 1,485 s each on 8 vCPUs (AMD EPYC, Intel Xeon).", "search for a cluster's structures on the learned potential PET-OMat-S v1.0.0, 2 runs (129 to 130 atoms): 442 to 1,119 s each on 8 vCPUs (AMD EPYC).", "r²SCAN+rVV10 points of a first look at a cluster, in the DFT code, 8 runs (129 to 130 atoms): 223 to 509 s each on 8 vCPUs (AMD EPYC 9755, Intel Xeon).", "r²SCAN+rVV10 points of a first look at a cluster (first steps chosen on PET-MAD-S v1.6.0, corrected to them), in the DFT code, 9 runs (129 to 130 atoms): 324 to 664 s each on 8 vCPUs (AMD EPYC 9755, Intel Xeon).", "r²SCAN+rVV10 points of a first look at a cluster (first steps chosen on PET-OMat-S v1.0.0, corrected to them), in the DFT code, 11 runs (129 to 130 atoms): 258 to 696 s each on 8 vCPUs (AMD EPYC 9755, Intel Xeon).", "r²SCAN+rVV10 points that relax a cluster (first steps chosen on PET-MAD-S v1.6.0, corrected to them), in the DFT code, 6 runs (129 to 130 atoms): 198 to 828 s each on 8 vCPUs (AMD EPYC, AMD EPYC 9755).", "r²SCAN+rVV10 points that relax a cluster, in the DFT code, 6 runs (129 to 130 atoms): 258 to 937 s each on 8 vCPUs (AMD EPYC, AMD EPYC 9755, Intel Xeon).", "r²SCAN+rVV10 points that relax a cluster, with the search for lower states, in the DFT code, 5 runs (129 to 130 atoms): 345 to 841 s each on 16 vCPUs (Intel Xeon, Intel Xeon 6975P-C).", "r²SCAN+rVV10 points that relax a cluster, with the search for lower states (first steps chosen on PET-MAD-S v1.6.0, corrected to them), in the DFT code, 2 runs (129 to 130 atoms): 389 to 1,629 s each on 16 vCPUs (AMD EPYC, Intel Xeon).", "PBEsol points that relax a cluster, with the search for lower states, in the DFT code, 2 runs (130 atoms): 459 to 993 s each on 16 vCPUs (AMD EPYC, Intel Xeon).", "rev-vdW-DF2 points that relax a cluster, with the search for lower states, in the DFT code, 2 runs (130 atoms): 403 to 522 s each on 16 vCPUs (AMD EPYC).", "HSE06+D3(BJ) single point of a cluster on its slab, with the search for lower states, in the DFT code, 3 runs (129 to 130 atoms): 1,509 to 3,200 s each on 32 vCPUs (AMD EPYC 9755, Intel Xeon).", "r²SCAN+rVV10 single points of a cluster lifted off its slab, with the search for lower states, in the DFT code, 2 runs (2 atoms): 102 to 137 s each on 8 vCPUs (AMD EPYC, Intel Xeon).", "r²SCAN+rVV10 relaxation of a clean slab (128 atoms): 196 s on 16 vCPUs (AMD EPYC 9R45).", "test of whether clusters break a slab's bonds, on the learned potential PET-MAD-S v1.6.0 (132 atoms): 400 s on 4 vCPUs (AMD EPYC).", "test of whether clusters break a slab's bonds, on the learned potential PET-OMat-S v1.0.0 (132 atoms): 306 s on 4 vCPUs (AMD EPYC).", "drawing of a cluster's random starts, 14 runs (129 to 134 atoms): 3 to 4 s each on 4 vCPUs (AMD EPYC, Intel Xeon).", "r²SCAN+rVV10 points that relax a cluster (first steps chosen on PET-OMat-S v1.0.0, corrected to them), in the DFT code, 2 runs (129 atoms): 933 to 1,096 s each on 8 vCPUs (AMD EPYC 9755).", "r²SCAN+rVV10 points that relax a cluster, with the search for lower states (first steps chosen on PET-OMat-S v1.0.0, corrected to them), in the DFT code (129 atoms): 765 s on 16 vCPUs (Intel Xeon).", "PBEsol relaxation of a clean slab, 2 runs (128 atoms): 65 to 355 s each on 16 vCPUs (Intel Xeon).", "PBEsol points that relax a cluster, with the search for lower states (first steps chosen on PET-OMat-S v1.0.0, corrected to them), in the DFT code (129 atoms): 304 s on 16 vCPUs (Intel Xeon 6975P-C).", "rev-vdW-DF2 relaxation of a clean slab, 2 runs (128 atoms): 61 to 260 s each on 16 vCPUs (AMD EPYC 9R45, Intel Xeon 6975P-C).", "rev-vdW-DF2 points that relax a cluster, with the search for lower states (first steps chosen on PET-OMat-S v1.0.0, corrected to them), in the DFT code (129 atoms): 437 s on 16 vCPUs (Intel Xeon).", "r²SCAN+rVV10 single point of a clean slab, with the search for lower states, in the DFT code (128 atoms): 211 s on 16 vCPUs (Intel Xeon).", "r²SCAN+rVV10 states of a free atom in the DFT code (1 atoms): 34 s on 8 vCPUs (AMD EPYC).", "r²SCAN+rVV10 relaxation of a bulk metal in the DFT code (1 atoms): 11 s on 8 vCPUs (AMD EPYC).", "r²SCAN+rVV10 single point of a clean slab, for its band edges, in the DFT code (128 atoms): 27 s on 32 vCPUs (AMD EPYC).", "PBEsol single point of a clean slab, with the search for lower states, in the DFT code (128 atoms): 131 s on 16 vCPUs (Intel Xeon).", "PBEsol states of a free atom in the DFT code (1 atoms): 13 s on 8 vCPUs (AMD EPYC).", "PBEsol relaxation of a bulk metal in the DFT code (1 atoms): 8 s on 8 vCPUs (AMD EPYC).", "rev-vdW-DF2 single point of a clean slab, with the search for lower states, in the DFT code (128 atoms): 150 s on 16 vCPUs (Intel Xeon 6975P-C).", "rev-vdW-DF2 states of a free atom in the DFT code (1 atoms): 24 s on 8 vCPUs (AMD EPYC).", "rev-vdW-DF2 relaxation of a bulk metal in the DFT code (1 atoms): 8 s on 8 vCPUs (AMD EPYC).", "HSE06+D3(BJ) single point of a clean slab, with the search for lower states, in the DFT code (128 atoms): 1,449 s on 32 vCPUs (Intel Xeon).", "HSE06+D3(BJ) states of a free atom in the DFT code (1 atoms): 25 s on 8 vCPUs (AMD EPYC).", "HSE06+D3(BJ) single point of a clean slab, for its band edges, in the DFT code (128 atoms): 167 s on 32 vCPUs (AMD EPYC)."]}